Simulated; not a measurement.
{"formula": "La2ZnSe4", "space_group": "Fd-3m", "property": "Bader charges", "method": {"name": "r²SCAN+rVV10, with Bader's analysis of the density", "program": "our DFT code", "known_error": "In our tests on over 100 crystals, our DFT code's and VASP's mean charges of an element differed by 0.01 e in the median, and by about 0.3 e at most, in perchlorates, where our DFT code's match a calculation with all the electrons."}, "notes": ["A Bader charge is not an oxidation state: in a salt it's usually smaller, and in an alloy it also counts how the atoms share the space.", "Our own script averages the atoms' charges, and gives any maximum of the density on a bond between two like atoms of a non-metal or metalloid to those atoms."], "caution": "The crystal's structure or ground state is in some doubt; see the notes after the results.", "values": {"mean_charges_e": {"La": 1.83, "Zn": 0.91, "Se": -1.14}, "mean_basin_volumes_Å3": {"La": 21.9, "Zn": 16.1, "Se": 37.5}}, "structure": {"origin_choice": 2, "cell": {"a": 11.884}, "sites": [["La", "16c", 0, 0, 0], ["Zn", "8b", 0.375, 0.375, 0.375], ["Se", "32e", 0.2525, 0.2525, 0.2525]], "relaxed_in": "r²SCAN+rVV10", "starting_structure": "a guess, made by putting other elements into a known structure and scaling its cell"}, "ground_state": {"method": "r²SCAN+rVV10", "program": "our DFT code", "energy_above_hull_meV_per_atom": 192, "magnetic_order": "none"}, "notes_on_the_results": {"notes": ["The remaining notes are on the crystal's structure and ground state.", "At its size, the gap in r²SCAN+rVV10 is typically 20 to 40% too narrow, by our tests, and can be under half the real one."]}, "run_times": {"this_property": ["Our DFT code, r²SCAN+rVV10 single point with Bader charges (14 atoms, 5×5×5 k-mesh): 43 s on 4 vCPUs (AMD EPYC)."]}}